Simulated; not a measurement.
{"material": "P6₃/mmc Cr₂AlC(0001) on P-4m2 Si₃Ge(110) [diamond structure (100)]", "family": "metals on semiconductors and insulators", "design": {"substrate": "Si3Ge", "film": "Cr2AlC", "fit": 1}, "method": "One abrupt interface between two stoichiometric slabs in vacuum, at 0 K, with the film strained to the substrate. Indices are on the axes of each space group's standard setting. Each crystal was relaxed beforehand in r²SCAN+rVV10 in VASP. The learned potential PET-MAD ranked its faces and endings, and with D3 chose the arrangement, and but for magnetic metals and some other magnets set the film's thinning and inner displacements and each slab's far face, which DFT holds as they are. r²SCAN+rVV10 in our DFT code (PAW, 480 eV, dipole correction) relaxed up to 6 Å on each side of the interface, and the same atoms of each slab alone, for up to three pairs of endings. The values are those of the pair with the highest work of separation less the cost of its two cuts, which is the potential's less what the bare slabs gain in DFT. Band edges are those of the unstrained bulk crystals in HSE06, plus any spin–orbit shift from r²SCAN in VASP, lined up by the atoms' potentials in each slab's middle, and followed to the interface along any field there.", "check_against_measurements": {"summary": "The barriers were compared with published measurements on 249 pairs, whatever face was measured and with a pair's two barriers related by its measured gap, and were 0.45 eV off for electrons and 0.53 for holes (root mean square), with the largest misses on wide gaps. Their differences between two substrates under one metal beat predicting none, though for electrons only narrowly without the gaps of over 5 eV, but those between two metals on one substrate didn't: they were 0.44 eV off against 0.38, though 70% of those measured at 0.2 eV or more had the right sign. The works were compared with those of 62 pairs, mostly from liquid drops on ceramics or glass and then raised by 28% (the median by which the solid metals' calculated surface energies exceed their liquids' measured surface tensions), and were 0.76 J/m² too high on average, most of all on nitrides, SiC and diamond, and their differences were worse than predicting none (1.04 against 0.54 J/m²). The dipole is unchecked. Where two metals' barriers were calculated to differ by 0.65 eV or more, the measured difference was typically a third of that, so a ranking of metals is the calculation's, and may not hold in real contacts. The 25 electron barriers that were calculated at 0.6 eV or less, with 1.5 eV or more for holes, were 0.5 eV too low on average. About a fifth of the library was added after this comparison: most of its magnets, ordered alloys and semimetals, every crystal of over 24 atoms, and those with Pr, Nd or a noble gas. Eleven electron barriers with those metals, seven of them Cr's, were then 0.77 eV off, or 0.43 without Cr on BN, which was 2.2 eV too low. Three more were stopped unfinished.", "properties": {"electron barrier": {"bar": "missed, with an error in a change of substrate of 0.63 eV, against a bar of 0.40 and 1.31 for predicting no change", "least_change_taken_as_resolved": "0.65 eV"}, "hole barrier": {"bar": "missed, with an error in a change of substrate of 0.80 eV, against a bar of 0.40 and 1.71 for predicting no change", "least_change_taken_as_resolved": "0.8 eV"}}, "failed": {"a barrier's change between two metals on one substrate": "an error of 0.44 eV, against a bar of 0.40 and 0.38 for predicting no change", "work of separation": "an error in a change of 1.04 J/m², against a bar of 0.45 and 0.54 for predicting no change"}}, "known_limit": "Against measurements of liquid metals on crystals with a gap, this method's works of separation did worse than predicting no change. They are those of ideal, clean faces, and can be many times the measured ones, above all on diamond, SiC and nitrides.", "warnings": ["Under this face, Si₃Ge's ordered cell has planes with unlike shares of Si and Ge, where a random alloy's are alike. So its bare levels and the values belong to this ordering and ending, and needn't be the alloy's.", "Cr₂AlC is taken to have no magnetic order, and so has no spin here, whether or not r²SCAN would give it a moment.", "Si₃Ge is a small ordered cell, which stands for a crystal whose mixed atoms are usually disordered. Its gap and band edges may differ from a random one's by a few tenths of an eV.", "Nothing tests how far the two crystals would react in time, or whether this interface could be grown. Other faces, endings or oxygen contents can give very different values."], "caution": "Some of these results are doubtful; see the notes after them.", "substrate": {"formula": "Si3Ge", "space_group": "P-4m2", "lattice_lengths_A": [3.868, 3.868, 5.496], "face": "(110)", "cells_in_the_ending": 1, "outer_planes_before_relaxing": "Si, SiGe at 1.4 Å, Si₂ at 2.7 Å (the cut goes through a plane of Si₂, and leaves it partly filled, with Si)", "on_the_relaxed_bare_face": "each element's outermost atom lies at a depth of 0.0 Å for Si and 0.9 Å for Ge", "hse06_gap_eV": 0.82, "r2scan_rvv10_gap_without_spin_orbit_coupling_eV": 0.47, "spin_orbit_coupling_included": true, "bare_ionisation_energy_eV": 4.97, "bare_electron_affinity_eV": 4.15}, "film": {"formula": "Cr2AlC", "space_group": "P6_3/mmc", "lattice_lengths_A": [2.824, 2.824, 12.603], "face": "(0001)", "cells_in_the_ending": 1, "outer_planes_before_relaxing": "Cr, C at 1.1 Å, Cr at 2.1 Å", "on_the_relaxed_bare_face": "each element's outermost atom lies at a depth of 0.0 Å for Cr, 1.0 Å for C and 4.1 Å for Al", "note": "The lattice lengths are the unstrained crystal's, and the bare levels the strained film's.", "bare_work_function_eV": 4.7}, "fit": "17 cells of Cr₂AlC(0001) on 4 of Si₃Ge(110), with [14-50] along [1-1-1], in 120.3 Å² and 296 atoms; the film is strained by +4.2% and −1.7% in the plane and −1.0% along its normal", "values": {"electron_barrier_eV": 0.43, "hole_barrier_eV": 0.4, "work_of_separation_J_per_m2": 3.97, "shortest_distance_across_A": 2.29, "interface_dipole_eV": 0.12}, "standard_errors": {}, "definitions": {"electron_barrier_eV": "The substrate's conduction edge less the Fermi level.", "hole_barrier_eV": "The Fermi level less the substrate's valence edge.", "work_of_separation_J_per_m2": "The energy to part the interface into two relaxed slabs, with the film still strained.", "shortest_distance_across_A": "The shortest distance between an atom of the substrate and one of the film.", "interface_dipole_eV": "How far joining raises the film's levels against the substrate's, from where a common vacuum level puts them."}, "search": ["the learned potential PET-MAD, with D3's dispersion, relaxed 32 placings of 2 pairs of endings, and has a work of separation of 3.81 J/m² for this one", "Si₃Ge ends, before relaxing and in one cell of its face, in Si, SiGe at 1.4 Å, Si₂ at 2.7 Å (the cut goes through a plane of Si₂, and leaves it partly filled, with Si)", "Cr₂AlC ends, before relaxing and in one cell of its face, in Cr, C at 1.1 Å, Cr at 2.1 Å", "Si₃Ge's indices are on its ordered cell's axes, and its (110) is the (100) face of its parent diamond structure", "the far face of Si₃Ge, away from the interface, is capped with hydrogen, which the count of atoms includes"], "other_endings": [], "bonding": "shortest distance across 2.29 Å (Cr–Si, the film's atom first); contacts within 1.17 times their covalent radii and 0.7 Å of both atoms' shortest: Cr–Si 18.3 per nm² at 2.29–2.70 Å, Cr–Ge 9.1 per nm² at 2.44–2.75 Å", "structure": {"cell_A": [[5.47, 5.496, 0.0], [-10.941, 10.992, 0.0], [0.0, 0.0, 50.4]], "symbols": "Si Ge Si Si Si Ge Si Si Si Ge Si Si Si Ge Si Si Si Ge Si Si Si Ge Si Si Si Ge Si Si Si Ge Si Si Si Ge Si Si H H H H Si Ge Si Si Si Ge Si Si Si Ge Si Si Si Ge Si Si Si Ge Si Si Si Ge Si Si Si Ge Si Si Si Ge Si Si Si Ge Si Si H H H H Si Ge Si Si Si Ge Si Si Si Ge Si Si Si Ge Si Si Si Ge Si Si Si Ge Si Si Si Ge Si Si Si Ge Si Si Si Ge Si Si H H H H Si Ge Si Si Si Ge Si Si Si Ge Si Si Si Ge Si Si Si Ge Si Si Si Ge Si Si Si Ge Si Si Si Ge Si Si Si Ge Si Si H H H H Al Cr C Cr Al Cr C Cr Al Cr C Cr Al Cr C Cr Al Cr C Cr Al Cr C Cr Al Cr C Cr Al Cr C Cr Al Cr C Cr Al Cr C Cr Al Cr C Cr Al Cr C Cr Al Cr C Cr Al Cr C Cr Al Cr C Cr Al Cr C Cr Al Cr C Cr Al Cr C Cr Al Cr C Cr Al Cr C Cr Al Cr C Cr Al Cr C Cr Al Cr C Cr Al Cr C Cr Al Cr C Cr Al Cr C Cr Al Cr C Cr Al Cr C Cr Al Cr C Cr Al Cr C Cr Al Cr C Cr Al Cr C Cr Al Cr C Cr Al Cr C Cr", "substrate_atoms": 160, "positions_from_the_learned_potential_A": [[-1.43, 6.9, 7.63], [-5.54, 5.57, 8.99], [-2.69, 8.21, 9.05], [-4.12, 6.9, 10.36], [-1.34, 9.6, 10.36], [-2.74, 5.49, 11.73], [-5.46, 8.25, 11.74], [-1.37, 6.9, 13.1], [-4.1, 9.59, 13.11], [-5.47, 5.5, 14.47], [-2.74, 8.24, 14.47], [-4.1, 6.9, 15.84], [-1.37, 9.59, 15.84], [-2.74, 5.5, 17.21], [-5.47, 8.24, 17.21], [-1.37, 6.9, 18.58], [-4.1, 9.59, 18.58], [-5.47, 5.5, 19.94], [-2.74, 8.24, 19.94], [-4.1, 6.9, 21.31], [-1.37, 9.59, 21.31], [-2.74, 5.5, 22.68], [-5.47, 8.24, 22.68], [-1.37, 6.9, 24.05], [-4.1, 9.59, 24.05], [-5.47, 5.5, 25.41], [-2.74, 8.24, 25.41], [-4.07, 6.89, 26.79], [-1.38, 9.58, 26.8], [-2.64, 5.59, 28.26], [-5.58, 8.18, 28.02], [-1.13, 6.98, 29.61], [-4.38, 9.51, 29.46], [-5.26, 5.54, 30.96], [-3.99, 8.11, 31.28], [-1.47, 8.57, 31.28], [-2.29, 6.05, 6.76], [-0.57, 7.74, 6.76], [-4.7, 4.77, 8.01], [-3.51, 9.06, 8.14], [-1.43, 12.4, 7.63], [-5.54, 11.07, 8.99], [-8.16, 8.21, 9.05], [-4.12, 12.39, 10.36], [-6.82, 9.6, 10.36], [-2.74, 10.99, 11.73], [-5.46, 13.75, 11.74], [-6.84, 6.9, 13.1], [-4.1, 15.08, 13.11], [-5.47, 10.99, 14.47], [-8.21, 8.24, 14.47], [-4.1, 12.39, 15.84], [-6.84, 9.59, 15.84], [-2.74, 10.99, 17.21], [-5.47, 13.74, 17.21], [-6.84, 6.9, 18.58], [-4.1, 15.09, 18.58], [-5.47, 10.99, 19.94], [-8.21, 8.24, 19.94], [-4.1, 12.39, 21.31], [-6.84, 9.59, 21.31], [-2.74, 10.99, 22.68], [-5.47, 13.74, 22.68], [-6.84, 6.9, 24.05], [-4.1, 15.09, 24.05], [-5.47, 10.99, 25.41], [-8.21, 8.24, 25.41], [-4.07, 12.33, 26.78], [-6.93, 9.62, 26.79], [-2.79, 10.89, 28.27], [-5.64, 13.54, 27.99], [-6.76, 6.8, 29.53], [-4.4, 14.76, 29.47], [-5.63, 10.93, 30.96], [-4.28, 13.22, 31.29], [-7.17, 8.15, 31.35], [-2.29, 11.54, 6.76], [-6.04, 7.74, 6.76], [-4.7, 10.26, 8.01], [-8.98, 9.06, 8.14], [-6.9, 12.4, 7.63], [-0.07, 0.07, 8.99], [-8.16, 13.71, 9.05], [1.35, 1.4, 10.36], [-6.82, 15.09, 10.36], [-8.21, 10.99, 11.73], [0.01, 2.76, 11.74], [-6.84, 12.4, 13.1], [1.37, 4.09, 13.11], [0.0, 0.0, 14.47], [2.74, 2.75, 14.47], [1.37, 1.4, 15.84], [-6.84, 15.09, 15.84], [-8.21, 10.99, 17.21], [0.0, 2.75, 17.21], [-6.84, 12.39, 18.58], [1.37, 4.09, 18.58], [0.0, 0.0, 19.94], [2.74, 2.75, 19.94], [1.37, 1.4, 21.31], [-6.84, 15.09, 21.31], [-8.21, 10.99, 22.68], [0.0, 2.75, 22.68], [-6.84, 12.39, 24.05], [1.37, 4.09, 24.05], [0.0, 0.0, 25.41], [2.74, 2.75, 25.41], [1.35, 1.4, 26.83], [-6.84, 15.09, 26.74], [-8.38, 10.88, 28.3], [0.1, 2.94, 28.12], [-6.96, 12.37, 29.57], [1.56, 4.25, 29.48], [0.64, 1.22, 31.19], [2.85, 2.95, 30.95], [-5.89, 15.23, 31.22], [-7.76, 11.54, 6.76], [-6.04, 13.24, 6.76], [-10.17, 10.26, 8.01], [1.96, 3.56, 8.14], [4.04, 6.9, 7.63], [-0.07, 5.57, 8.99], [-2.69, 2.71, 9.05], [1.35, 6.9, 10.36], [-1.34, 4.1, 10.36], [2.73, 5.49, 11.73], [0.01, 8.25, 11.74], [-1.37, 1.41, 13.1], [1.37, 9.59, 13.11], [0.0, 5.5, 14.47], [-2.74, 2.75, 14.47], [1.37, 6.9, 15.84], [-1.37, 4.09, 15.84], [2.74, 5.5, 17.21], [-0.0, 8.24, 17.21], [-1.37, 1.4, 18.58], [1.37, 9.59, 18.58], [0.0, 5.5, 19.94], [-2.74, 2.75, 19.94], [1.37, 6.9, 21.31], [-1.37, 4.09, 21.31], [2.74, 5.5, 22.68], [-0.0, 8.24, 22.68], [-1.37, 1.4, 24.05], [1.37, 9.59, 24.05], [0.0, 5.5, 25.41], [-2.74, 2.75, 25.41], [1.45, 6.87, 26.78], [-1.37, 4.15, 26.79], [2.98, 5.63, 28.19], [0.09, 8.27, 28.08], [-1.18, 1.73, 29.65], [-4.06, 4.1, 29.47], [0.61, 5.91, 30.97], [2.49, 8.22, 31.01], [-0.79, 3.61, 31.35], [3.18, 6.05, 6.76], [-0.57, 2.25, 6.76], [0.78, 4.77, 8.01], [-3.51, 3.56, 8.14], [-0.92, 3.54, 43.64], [-0.82, 1.91, 41.49], [0.57, 2.88, 40.44], [-0.94, 3.51, 39.37], [-0.86, 1.88, 37.29], [-0.97, 3.52, 35.23], [0.58, 2.89, 34.21], [-0.77, 1.96, 33.18], [-2.53, 5.8, 43.64], [-2.42, 4.18, 41.49], [-1.04, 5.14, 40.44], [-2.55, 5.78, 39.37], [-2.48, 4.15, 37.28], [-2.6, 5.75, 35.15], [-1.07, 5.13, 34.16], [-2.41, 4.06, 33.07], [-4.14, 8.06, 43.64], [-4.03, 6.44, 41.49], [-2.65, 7.4, 40.44], [-4.16, 8.04, 39.37], [-4.07, 6.41, 37.28], [-4.15, 8.04, 35.2], [-2.65, 7.37, 34.13], [-4.09, 6.44, 33.02], [-5.75, 10.33, 43.64], [-5.64, 8.7, 41.49], [-4.25, 9.67, 40.44], [-5.76, 10.3, 39.37], [-5.66, 8.68, 37.29], [-5.73, 10.33, 35.22], [-4.25, 9.71, 34.16], [-5.62, 8.75, 33.08], [-7.36, 12.59, 43.64], [-7.25, 10.97, 41.49], [-5.86, 11.93, 40.44], [-7.37, 12.57, 39.37], [-7.27, 10.95, 37.3], [-7.37, 12.58, 35.18], [-5.85, 11.96, 34.14], [-7.17, 10.93, 33.11], [3.26, 6.45, 43.64], [3.37, 4.82, 41.49], [4.76, 5.79, 40.44], [3.25, 6.42, 39.37], [3.32, 4.8, 37.29], [3.2, 6.39, 35.16], [4.72, 5.78, 34.15], [3.4, 4.71, 33.02], [1.65, 8.71, 43.64], [1.76, 7.09, 41.49], [-2.32, 2.55, 40.44], [1.64, 8.69, 39.37], [1.72, 7.06, 37.28], [1.59, 8.68, 35.14], [-2.36, 2.52, 34.15], [1.72, 7.05, 32.99], [-5.42, 5.48, 43.64], [0.15, 9.35, 41.49], [-3.93, 4.82, 40.44], [0.03, 10.95, 39.37], [0.12, 9.32, 37.28], [0.05, 10.93, 35.17], [-3.96, 4.79, 34.06], [0.05, 9.37, 33.01], [-7.03, 7.74, 43.64], [-1.46, 11.61, 41.49], [-5.54, 7.08, 40.44], [-7.05, 7.72, 39.37], [-1.48, 11.58, 37.29], [-7.01, 7.74, 35.23], [-5.52, 7.1, 34.13], [-1.42, 11.68, 33.1], [-8.64, 10.0, 43.64], [-3.07, 13.88, 41.49], [-7.15, 9.34, 40.44], [-8.66, 9.98, 39.37], [-3.08, 13.85, 37.3], [-8.65, 10.02, 35.23], [-7.12, 9.39, 34.21], [-3.04, 13.87, 33.2], [0.69, 1.27, 43.64], [-10.15, 10.64, 41.49], [-8.76, 11.61, 40.44], [0.67, 1.25, 39.37], [-10.18, 10.62, 37.3], [0.68, 1.24, 35.23], [-8.73, 11.61, 34.12], [-10.2, 10.69, 33.13], [1.98, 3.86, 43.64], [2.08, 2.24, 41.49], [-7.47, 14.19, 40.44], [1.96, 3.84, 39.37], [2.06, 2.21, 37.29], [1.97, 3.85, 35.19], [-7.47, 14.19, 34.14], [2.03, 2.23, 33.09], [0.37, 6.12, 43.64], [0.47, 4.5, 41.49], [1.86, 5.46, 40.44], [0.35, 6.1, 39.37], [0.44, 4.48, 37.29], [0.35, 6.1, 35.17], [1.87, 5.45, 34.09], [0.4, 4.51, 33.15], [-1.24, 8.39, 43.64], [-1.14, 6.76, 41.49], [0.25, 7.73, 40.44], [-1.26, 8.36, 39.37], [-1.18, 6.73, 37.28], [-1.25, 8.35, 35.17], [0.24, 7.72, 34.06], [-1.12, 6.78, 33.06], [-2.85, 10.65, 43.64], [-2.75, 9.03, 41.49], [-1.36, 9.99, 40.44], [-2.87, 10.63, 39.37], [-2.77, 9.0, 37.28], [-2.86, 10.63, 35.19], [-1.36, 10.0, 34.13], [-2.78, 8.97, 33.14], [-4.46, 12.91, 43.64], [-4.36, 11.29, 41.49], [-2.97, 12.25, 40.44], [-4.48, 12.89, 39.37], [-4.37, 11.26, 37.3], [-4.47, 12.89, 35.24], [-2.94, 12.26, 34.18], [-4.38, 11.38, 33.08], [-6.07, 15.18, 43.64], [-5.96, 13.55, 41.49], [-4.58, 14.52, 40.44], [-6.09, 15.15, 39.37], [-6.0, 13.52, 37.3], [-6.11, 15.16, 35.23], [-4.56, 14.56, 34.24], [-5.84, 13.65, 33.12]], "relaxed_positions_A": [[-1.43, 6.9, 7.63], [-5.54, 5.57, 8.99], [-2.69, 8.21, 9.05], [-4.12, 6.9, 10.36], [-1.34, 9.6, 10.36], [-2.74, 5.49, 11.73], [-5.46, 8.25, 11.74], [-1.37, 6.9, 13.1], [-4.1, 9.59, 13.11], [-5.47, 5.5, 14.47], [-2.74, 8.24, 14.47], [-4.1, 6.9, 15.84], [-1.37, 9.59, 15.84], [-2.74, 5.5, 17.21], [-5.47, 8.24, 17.21], [-1.37, 6.9, 18.58], [-4.1, 9.59, 18.58], [-5.47, 5.5, 19.94], [-2.74, 8.24, 19.94], [-4.1, 6.9, 21.31], [-1.37, 9.59, 21.31], [-2.74, 5.5, 22.68], [-5.47, 8.24, 22.68], [-1.37, 6.9, 24.05], [-4.1, 9.59, 24.05], [-5.47, 5.5, 25.41], [-2.74, 8.24, 25.41], [-4.06, 6.89, 26.79], [-1.39, 9.59, 26.82], [-2.64, 5.58, 28.27], [-5.55, 8.19, 28.03], [-1.14, 6.98, 29.66], [-4.41, 9.56, 29.5], [-5.2, 5.55, 31.04], [-4.09, 8.19, 31.36], [-1.5, 8.58, 31.32], [-2.29, 6.05, 6.76], [-0.57, 7.74, 6.76], [-4.7, 4.77, 8.01], [-3.51, 9.06, 8.14], [-1.43, 12.4, 7.63], [-5.54, 11.07, 8.99], [-8.16, 8.21, 9.05], [-4.12, 12.39, 10.36], [-6.82, 9.6, 10.36], [-2.74, 10.99, 11.73], [-5.46, 13.75, 11.74], [-6.84, 6.9, 13.1], [-4.1, 15.08, 13.11], [-5.47, 10.99, 14.47], [-8.21, 8.24, 14.47], [-4.1, 12.39, 15.84], [-6.84, 9.59, 15.84], [-2.74, 10.99, 17.21], [-5.47, 13.74, 17.21], [-6.84, 6.9, 18.58], [-4.1, 15.09, 18.58], [-5.47, 10.99, 19.94], [-8.21, 8.24, 19.94], [-4.1, 12.39, 21.31], [-6.84, 9.59, 21.31], [-2.74, 10.99, 22.68], [-5.47, 13.74, 22.68], [-6.84, 6.9, 24.05], [-4.1, 15.09, 24.05], [-5.47, 10.99, 25.41], [-8.21, 8.24, 25.41], [-4.07, 12.33, 26.79], [-6.93, 9.62, 26.8], [-2.79, 10.91, 28.3], [-5.63, 13.58, 27.98], [-6.73, 6.82, 29.56], [-4.4, 14.77, 29.49], [-5.69, 11.01, 30.98], [-4.27, 13.19, 31.31], [-7.13, 8.17, 31.39], [-2.29, 11.54, 6.76], [-6.04, 7.74, 6.76], [-4.7, 10.26, 8.01], [-8.98, 9.06, 8.14], [-6.9, 12.4, 7.63], [-0.07, 0.07, 8.99], [-8.16, 13.71, 9.05], [1.35, 1.4, 10.36], [-6.82, 15.09, 10.36], [-8.21, 10.99, 11.73], [0.01, 2.76, 11.74], [-6.84, 12.4, 13.1], [1.37, 4.09, 13.11], [0.0, 0.0, 14.47], [2.74, 2.75, 14.47], [1.37, 1.4, 15.84], [-6.84, 15.09, 15.84], [-8.21, 10.99, 17.21], [0.0, 2.75, 17.21], [-6.84, 12.39, 18.58], [1.37, 4.09, 18.58], [0.0, 0.0, 19.94], [2.74, 2.75, 19.94], [1.37, 1.4, 21.31], [-6.84, 15.09, 21.31], [-8.21, 10.99, 22.68], [0.0, 2.75, 22.68], [-6.84, 12.39, 24.05], [1.37, 4.09, 24.05], [0.0, 0.0, 25.41], [2.74, 2.75, 25.41], [1.36, 1.39, 26.82], [-6.85, 15.1, 26.73], [-8.36, 10.9, 28.33], [0.08, 2.91, 28.1], [-6.98, 12.47, 29.57], [1.49, 4.26, 29.47], [0.58, 1.19, 31.26], [2.82, 3.05, 30.99], [-5.87, 15.19, 31.27], [-7.76, 11.54, 6.76], [-6.04, 13.24, 6.76], [-10.17, 10.26, 8.01], [1.96, 3.56, 8.14], [4.04, 6.9, 7.63], [-0.07, 5.57, 8.99], [-2.69, 2.71, 9.05], [1.35, 6.9, 10.36], [-1.34, 4.1, 10.36], [2.73, 5.49, 11.73], [0.01, 8.25, 11.74], [-1.37, 1.41, 13.1], [1.37, 9.59, 13.11], [0.0, 5.5, 14.47], [-2.74, 2.75, 14.47], [1.37, 6.9, 15.84], [-1.37, 4.09, 15.84], [2.74, 5.5, 17.21], [0.0, 8.24, 17.21], [-1.37, 1.4, 18.58], [1.37, 9.59, 18.58], [0.0, 5.5, 19.94], [-2.74, 2.75, 19.94], [1.37, 6.9, 21.31], [-1.37, 4.09, 21.31], [2.74, 5.5, 22.68], [0.0, 8.24, 22.68], [-1.37, 1.4, 24.05], [1.37, 9.59, 24.05], [0.0, 5.5, 25.41], [-2.74, 2.75, 25.41], [1.43, 6.89, 26.78], [-1.38, 4.16, 26.78], [2.93, 5.61, 28.17], [0.08, 8.27, 28.11], [-1.2, 1.66, 29.6], [-4.05, 4.1, 29.5], [0.59, 5.89, 31.08], [2.53, 8.19, 31.03], [-0.73, 3.53, 31.39], [3.18, 6.05, 6.76], [-0.57, 2.25, 6.76], [0.78, 4.77, 8.01], [-3.51, 3.56, 8.14], [-0.9, 3.53, 43.63], [-0.8, 1.91, 41.48], [0.59, 2.87, 40.43], [-0.92, 3.51, 39.37], [-0.85, 1.86, 37.3], [-0.95, 3.52, 35.28], [0.6, 2.88, 34.23], [-0.75, 1.95, 33.24], [-2.51, 5.79, 43.63], [-2.41, 4.17, 41.48], [-1.02, 5.14, 40.43], [-2.53, 5.77, 39.37], [-2.48, 4.13, 37.29], [-2.55, 5.75, 35.17], [-1.04, 5.12, 34.18], [-2.39, 4.06, 33.09], [-4.12, 8.06, 43.63], [-4.02, 6.43, 41.48], [-2.63, 7.4, 40.43], [-4.14, 8.03, 39.37], [-4.06, 6.39, 37.3], [-4.13, 8.03, 35.26], [-2.64, 7.37, 34.15], [-4.08, 6.44, 33.09], [-5.73, 10.32, 43.63], [-5.62, 8.7, 41.48], [-4.24, 9.66, 40.43], [-5.75, 10.3, 39.37], [-5.65, 8.67, 37.31], [-5.73, 10.32, 35.26], [-4.25, 9.69, 34.21], [-5.62, 8.69, 33.17], [-7.34, 12.58, 43.63], [-7.23, 10.96, 41.48], [-5.85, 11.92, 40.43], [-7.36, 12.56, 39.37], [-7.27, 10.94, 37.31], [-7.35, 12.57, 35.19], [-5.83, 11.93, 34.17], [-7.15, 10.92, 33.13], [3.28, 6.44, 43.63], [3.39, 4.82, 41.48], [4.77, 5.78, 40.43], [3.26, 6.42, 39.37], [3.33, 4.79, 37.3], [3.22, 6.39, 35.18], [4.75, 5.77, 34.2], [3.41, 4.7, 33.05], [1.67, 8.7, 43.63], [1.78, 7.08, 41.48], [-2.31, 2.55, 40.43], [1.65, 8.68, 39.37], [1.73, 7.05, 37.28], [1.61, 8.68, 35.15], [-2.34, 2.52, 34.17], [1.73, 7.04, 33.02], [-5.41, 5.47, 43.63], [0.17, 9.34, 41.48], [-3.92, 4.81, 40.43], [0.05, 10.94, 39.37], [0.13, 9.29, 37.29], [0.07, 10.93, 35.21], [-3.93, 4.79, 34.08], [0.05, 9.39, 33.03], [-7.02, 7.73, 43.63], [-1.44, 11.61, 41.48], [-5.52, 7.08, 40.43], [-7.03, 7.71, 39.37], [-1.47, 11.56, 37.3], [-7.02, 7.71, 35.27], [-5.52, 7.07, 34.18], [-1.41, 11.64, 33.14], [-8.62, 10.0, 43.63], [-3.05, 13.87, 41.48], [-7.13, 9.34, 40.43], [-8.64, 9.97, 39.37], [-3.08, 13.84, 37.31], [-8.64, 10.01, 35.24], [-7.11, 9.37, 34.24], [-3.03, 13.85, 33.22], [0.71, 1.27, 43.63], [-10.13, 10.64, 41.48], [-8.74, 11.6, 40.43], [0.69, 1.25, 39.37], [-10.16, 10.6, 37.32], [0.72, 1.25, 35.27], [-8.71, 11.59, 34.12], [-10.22, 10.67, 33.17], [1.99, 3.85, 43.63], [2.1, 2.23, 41.48], [-7.45, 14.19, 40.43], [1.98, 3.83, 39.37], [2.07, 2.21, 37.3], [1.98, 3.84, 35.21], [-7.45, 14.18, 34.16], [2.04, 2.22, 33.11], [0.38, 6.12, 43.63], [0.49, 4.5, 41.48], [1.88, 5.46, 40.43], [0.37, 6.09, 39.37], [0.46, 4.47, 37.3], [0.37, 6.12, 35.2], [1.89, 5.44, 34.11], [0.41, 4.52, 33.18], [-1.22, 8.38, 43.63], [-1.12, 6.76, 41.48], [0.27, 7.72, 40.43], [-1.24, 8.36, 39.37], [-1.17, 6.7, 37.28], [-1.23, 8.34, 35.21], [0.25, 7.72, 34.07], [-1.1, 6.77, 33.06], [-2.83, 10.64, 43.63], [-2.73, 9.02, 41.48], [-1.34, 9.98, 40.43], [-2.85, 10.62, 39.37], [-2.75, 8.98, 37.3], [-2.84, 10.62, 35.21], [-1.35, 9.97, 34.17], [-2.79, 8.97, 33.17], [-4.44, 12.91, 43.63], [-4.34, 11.28, 41.48], [-2.95, 12.25, 40.43], [-4.46, 12.88, 39.37], [-4.36, 11.24, 37.31], [-4.44, 12.89, 35.28], [-2.94, 12.24, 34.19], [-4.38, 11.34, 33.12], [-6.05, 15.17, 43.63], [-5.95, 13.55, 41.48], [-4.56, 14.51, 40.43], [-6.07, 15.15, 39.37], [-6.0, 13.5, 37.31], [-6.09, 15.16, 35.27], [-4.55, 14.54, 34.25], [-5.83, 13.62, 33.16]], "largest_force_eV_per_A": 0.069}, "notes_on_the_results": {"warnings": ["Alone, the slab of Si₃Ge has states deep in its gap, as a face that isn't fully reconstructed does. Its bare levels, the dipole and the work may therefore be far from a real surface's, and so may the line-up where the crystals hardly bond.", "The joined cell has rearranged, moving an atom of Si in Si₃Ge by 1.7 Å, and another search could end elsewhere.", "Alone, the slab of Si₃Ge has rearranged, moving an atom of Ge by 2.1 Å. Its bare levels are that slab's, and the work is measured against it."]}, "run_times": ["structure search with the learned potential PET-MAD and D3 (296 atoms): 703 s on 16 vCPUs (AMD EPYC).", "r²SCAN+rVV10 potentials and edges of a bulk crystal in our DFT code (4 atoms): 4 s on 16 vCPUs (AMD EPYC).", "HSE06 band edges of a bulk crystal in our DFT code (4 atoms): 7 s on 16 vCPUs (AMD EPYC).", "r²SCAN+rVV10 relaxation of a slab in our DFT code, 3 runs (136 to 296 atoms): 75 to 1,177 s each on 16 vCPUs (AMD EPYC, Intel Xeon).", "r²SCAN+rVV10 single point of a slab in our DFT code, 3 runs (136 to 296 atoms): 26 to 508 s each on 16 vCPUs (AMD EPYC)."]}